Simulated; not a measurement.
{"property": "local vibrational modes of a defect", "host": "α-quartz SiO₂", "formula": "SiO2", "defect": "C on a site of Si paired with an interstitial K", "symbol": "C_Si–K_i", "charge": "0", "space_group_of_the_host": "P3_221", "series": ["Local modes of C on a site of Si paired with another defect, in α-quartz SiO₂", "Local modes of C_Si–K_i in α-quartz SiO₂, by charge", "Local modes of C_Si–K_i(0) across hosts"], "method": "Every value is calculated by DFT, and not measured, in the plane-wave PAW program VASP 6.6.1, and is in the meta-GGA r²SCAN unless it's under another method's name. The cell has 72 sites, on the lattice of r²SCAN in our DFT code, with one mean-value k-point, a cutoff of 500 eV and the PAW files C_GW_new, K_sv_GW, O_GW_new and Si. Each run began with a rough one in PBEsol. The form and spin that it starts from were the lowest at this charge in HSE06, in a search of many sites, shapes and spins in our DFT code, on an earlier build, in which this charge is stable for some Fermi levels. That leaves out states whose carrier spreads into the host's bands. Such a search misses a lower form in about 4% of cases. r²SCAN relaxed that start, and moved the light atom (C#1) by ±0.02 Å along three axes. The other force constants began as the perfect supercell's in r²SCAN, with guessed springs for new bonds. Those that a local mode needs were then calculated, by further moves along it, until at least 95% of it lay along calculated moves. That analysis is by our own code. To compare methods, the screened hybrid HSE06 and the GGAs PBEsol and RPBE were each set to relax the defect in that cell, and to move it there along the highest of those modes, up to three (only the highest of a degenerate set), allowing for a small change in their shape. All keep that one lattice. Each method's own would change its values. There is no dispersion term, spin–orbit coupling, temperature or zero-point expansion of the lattice.", "lab_check": "For modes of heavier atoms, r²SCAN passed a check against 45 measured lines in semiconductors, with none in an oxide. It found no mode for one. Its harmonic values of the rest were 2.0% off on average and 9% at worst, and its changes between defects in one host were 8% off, with the right sign in 269 of the 270 that were over 3%. HSE06 was about 2% off, and PBEsol and RPBE 3 to 4% too low. Over both H and heavier atoms, 45 isotope shifts were 4.6% off. Most of the measured lines were read in abstracts, reviews and tables, and no mode in a gap of the host's bands was among them.", "known_error": "In 95 defects in oxides, nitrides and other crystals with wide gaps, a cell of about twice this size changed local modes by 0.5% on average and 2.6% at most, but for one that relaxed otherwise. A 2×2×2 k-mesh changed those of about 120 defects by 0.2% on average and 3% at most. Harder PAW files at 950 eV changed 115 defects' modes by 0.5% on average and 7% at most. Moving every atom changed three defects' by at most 0.2%. A mode near a band's edge can count as local in one cell and not in another, and one can be missed if it's weakly localised, above all in a gap, or if it lies mostly on a displaced neighbour. Under 1,000 cm⁻¹ HSE06's values, which come from its forces, are now and then rough. ", "definitions": "A local mode here lies outside the perfect crystal's phonon bands (over 1% above their top, or in a gap and 2.5% clear of them), and has at least 30% of its kinetic energy on the light atoms and their neighbours. The defect's other atoms may have modes of their own, which are given apart, and only where they were calculated and lie over 2% above the bands. The point group is that of the atoms within about 3 Å of the defect, to 0.05 Å. Modes that it makes degenerate are given as one, at their mean, since the cell's shape and its k-points can split them, and can lower the point group too. Wavenumbers are harmonic unless they're called anharmonic, and are for each element's commonest isotope. Whether a mode shows in infrared absorption or Raman scattering isn't calculated. A light atom's force constants and own wavenumbers are with every other atom held, along its three principal axes, and aren't lines of a spectrum. Its quartiles are those of the wavenumbers among which its kinetic energy along that axis is shared once all atoms move. Inside the host's bands these are rough, since they rest mostly on the perfect crystal's force constants, and are no sharp lines. A small v is a vacancy.", "structure_in_r²SCAN": {"shape": "One K lies between the sites, with 7 O at 2.39 to 2.73 Å, 1 C at 3.00 Å and 2 Si at 3.03 to 3.08 Å. One C lies between the sites, with 3 O at 1.32 to 1.39 Å and 1 K at 3.00 Å. A 4-fold site of Si is empty, 1.89 Å from the K and 1.28 Å from the C. Those two atoms are 3.00 Å apart.", "point_group": "C1", "atoms_Å": {"C#1": "0.000 0.000 0.000", "O#2": "0.610 1.137 -0.291", "O#3": "-1.184 -0.185 -0.684", "O#4": "-0.129 -0.202 1.369", "K#5": "-2.733 0.511 1.130", "O#6": "-1.553 2.562 0.814", "Si#7": "0.420 -1.457 2.274", "O#8": "1.895 -1.188 2.873", "Si#9": "-1.726 -1.560 -1.426"}, "largest_force_left_eV/Å": 0.008}, "electrons_in_r²SCAN": {"net_spin_μB": 1, "moments_in_the_atoms'_spheres_μB": {"C#1": 0.44, "O#2": 0.08, "O#3": 0.07, "O#4": 0.08}, "least_gap_within_one_spin_at_the_k_point_eV": 4.1, "energies_of_other_net_spins_above_it_unrelaxed_eV": {"3 μB": 6.33}}, "top_of_the_host's_phonon_bands_in_r²SCAN": "1226 cm⁻¹, from the force constants of a perfect cell of 144 sites. Those lack the long-range field of the longest longitudinal optical waves, which may lie higher, or in a gap. Without that field a gap among the optical bands can also close, and a mode in it then isn't listed.", "local_modes": [{"r²SCAN_wavenumber_cm⁻¹": 1352, "degeneracy": 1, "lies": "10% above the host's phonon bands", "motion": "It mainly stretches O#2–C#1.", "shares_of_its_kinetic_energy": {"O#2": 0.44, "C#1": 0.42}, "moves_for_a_longest_of_1": {"C#1": "-0.43 -0.88 0.20", "O#2": "0.31 0.79 -0.28", "O#4": "0.02 -0.02 0.06", "Si#7": "-0.02 0.05 -0.05", "O#8": "0.06 -0.01 0.04", "Si#9": "0.03 0.04 0.03"}, "changes_of_bonds_with_those_moves": {"C#1–O#2": 1.88, "C#1–O#3": -0.38, "C#1–O#4": -0.3, "C#1–K#5": -0.32}, "direction_of_C#1's_move": "79° from the c axis", "isotopes_in_r²SCAN": [{"change": "¹³C in place of ¹²C at C#1", "wavenumber_cm⁻¹": 1331, "shift_cm⁻¹": -21.1}, {"change": "¹⁸O in place of ¹⁶O at O#2", "wavenumber_cm⁻¹": 1320, "shift_cm⁻¹": -31.9}], "by_method_cm⁻¹": {"r²SCAN": 1352, "HSE06": 1392, "PBEsol": 1342, "RPBE": 1320}, "methods'_range_as_%_of_their_mean": 5.3}, {"r²SCAN_wavenumber_cm⁻¹": 1032, "degeneracy": 1, "lies": "in the gap between the host's phonon bands, from 861 to 1062 cm⁻¹", "shares_of_its_kinetic_energy": {"C#1": 0.44, "O#4": 0.14, "O#8": 0.09, "O#3": 0.08}, "moves_for_a_longest_of_1": {"C#1": "-0.46 0.09 -0.88", "O#3": "0.32 0.01 0.20", "O#4": "0.03 -0.12 0.47", "Si#7": "-0.08 0.01 -0.03", "O#8": "0.32 0.01 0.20"}, "changes_of_bonds_with_those_moves": {"C#1–O#3": -1.19, "C#1–O#4": 1.32}, "direction_of_C#1's_move": "28° from the c axis", "isotopes_in_r²SCAN": [{"change": "¹³C in place of ¹²C at C#1", "wavenumber_cm⁻¹": 1013, "shift_cm⁻¹": -18.7}], "by_method_cm⁻¹": {"r²SCAN": 1032, "HSE06": 1075, "PBEsol": 1029, "RPBE": 991}, "methods'_range_as_%_of_their_mean": 8.2}, {"r²SCAN_wavenumber_cm⁻¹": 887, "degeneracy": 1, "lies": "in the gap between the host's phonon bands, from 861 to 1062 cm⁻¹, but so near them that the longest longitudinal optical waves, which the cell lacks, may reach it", "shares_of_its_kinetic_energy": {"O#4": 0.31, "Si#7": 0.25, "O#3": 0.14, "C#1": 0.14, "Si#9": 0.06, "O#2": 0.03}, "moves_for_a_longest_of_1": {"C#1": "0.14 -0.08 -0.74", "O#2": "0.16 0.20 0.16", "O#3": "-0.36 -0.54 -0.15", "O#4": "-0.38 0.86 -0.35", "Si#7": "0.24 -0.52 0.35", "O#8": "0.02 -0.03 0.06", "Si#9": "0.12 0.26 0.17"}, "changes_of_bonds_with_those_moves": {"C#1–O#3": 0.2, "C#1–O#4": 0.3, "C#1–K#5": 0.43}, "isotopes_in_r²SCAN": [{"change": "¹³C in place of ¹²C at C#1", "wavenumber_cm⁻¹": 883, "shift_cm⁻¹": -4.3}], "by_method_cm⁻¹": {"r²SCAN": 887, "HSE06": 896, "PBEsol": 869, "RPBE": 862}, "methods'_range_as_%_of_their_mean": 3.8}], "light_atoms_in_r²SCAN": [{"atom": "C#1", "neighbours_Å": {"O#2": 1.323, "O#3": 1.38, "O#4": 1.39, "K#5": 3.001}, "principal_axes": [{"axis": "-0.49 -0.84 0.24", "force_constant_eV/Å²": 51.2, "own_wavenumber_cm⁻¹": 1077, "quartiles_cm⁻¹": [810, 1090, 1350]}, {"axis": "0.51 -0.06 0.86", "force_constant_eV/Å²": 37.6, "own_wavenumber_cm⁻¹": 924, "quartiles_cm⁻¹": [650, 1030, 1030]}, {"axis": "0.70 -0.54 -0.46", "force_constant_eV/Å²": 25.0, "own_wavenumber_cm⁻¹": 753, "quartiles_cm⁻¹": [480, 830, 880]}]}], "bonds_by_method_Å": {"C#1–O#2": {"r²SCAN": 1.323, "HSE06": 1.318, "PBEsol": 1.323, "RPBE": 1.331}}, "host_crystal": {"primitive_cell_Å": ["4.9192 0.0000 0.0000", "-2.4596 4.2602 0.0000", "0.0000 0.0000 5.4160"], "supercell_matrices": {"72 sites": [[-1, -2, -1], [1, 2, -1], [2, 0, -1]]}}, "run_times": ["r²SCAN relaxation, force constants and local modes, in VASP, in the small cell (73 atoms): 8,247 s on 16 vCPUs (Intel Xeon).", "HSE06 relaxation and displacements, in VASP, in the small cell (73 atoms): 5,236 s on 32 vCPUs (AMD EPYC).", "PBEsol relaxation and displacements, in VASP, in the small cell (73 atoms): 1,599 s on 16 vCPUs (AMD EPYC).", "RPBE relaxation and displacements, in VASP, in the small cell (73 atoms): 1,635 s on 16 vCPUs (AMD EPYC).", "r²SCAN single point at another spin, in VASP, in the small cell (73 atoms): 197 s on 16 vCPUs (Intel Xeon)."]}